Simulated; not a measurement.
{"formula": "Ti2AgAl3", "space_group": "R-3m", "property": "Bader charges", "method": {"name": "r²SCAN, with Bader's analysis of the density", "program": "our DFT code", "known_error": "In our tests on over 100 crystals, our DFT code's and VASP's mean charges of an element differed by 0.01 e in the median, and by about 0.3 e at most, in perchlorates, where our DFT code's match a calculation with all the electrons."}, "notes": ["A Bader charge is not an oxidation state: in a salt it's usually smaller, and in an alloy it also counts how the atoms share the space.", "Our own script averages the atoms' charges, and gives any maximum of the density on a bond between two like atoms of a non-metal or metalloid to those atoms.", "Electrons between the atoms, as in an electride, count as an atom's unless the density has a maximum there.", "The remaining notes are on the crystal's structure and ground state.", "r²SCAN can give a metal moments that are too large, or that the real one lacks, and can choose the wrong order."], "structure": {"cell": {"a": 5.231, "c": 12.339}, "sites": [["Ti", "6c", 0, 0, 0.3807], ["Ag", "3a", 0, 0, 0], ["Al", "9d", 0.5, 0, 0.5]], "relaxed_in": "r²SCAN", "starting_structure": "a guess, made by putting other elements into a known structure and scaling its cell"}, "values": {"mean_charges_e": {"Ti": 1.04, "Ag": -2.63, "Al": 0.18}, "mean_basin_volumes_Å3": {"Ti": 13.4, "Ag": 26.7, "Al": 14.7}}, "ground_state": {"method": "r²SCAN", "program": "our DFT code", "energy_above_hull_meV_per_atom": 63, "magnetic_order": "ferromagnetic"}, "run_times": {"this_property": ["Our DFT code, r²SCAN single point with Bader charges (6 atoms, 1,024 k-points, spin-polarised): 51 s on 4 vCPUs (AMD EPYC)."]}}